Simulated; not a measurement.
{"formula": "TlRaIO6", "space_group": "P312", "property": "orbital make-up of the electronic states", "method": {"name": "r²SCAN, with Löwdin's projections of the states", "program": "our DFT code", "known_error": "In our tests on 61 crystals, our DFT code and VASP agreed within 0.05 eV on a centre and 1 point on a share nine times in ten, but another choice of orbitals often changes a share by 10 to 60% of itself, and typically moves a centre by 0.1 eV, or by 0.3 for an early metal's d and 0.7 for a metal's p."}, "notes": ["Our DFT code projects the states on free atoms' orbitals, made orthogonal by Löwdin's method, and our own script averages over energy, so counts and shares are approximate.", "A shell's centre is the mean energy of the middle 80% of its filled states, over all its element's atoms, and its marks are the means around their 10% and 90% points. Its count includes its share of the bonds, so a formally empty shell has one too.", "What a shell has below the lowest energy that is counted, as in the 2s bands of N, O and F, is left out, so its count can be short.", "Energies are from the valence-band top, and states are counted down to −12 eV, or −17 for Tl 6s. A shell may have gaps between its marks, so its centre is a mean and needn't be a level. Weight in a distant band can pull a mark far out, and the centre too.", "The shares of the highest filled and the lowest empty state are means over any states that are degenerate with them. Those within 0.3 eV can differ, since a flatter band nearby can outweigh that state.", "The empty d shell of Ra is projected on for the shares, and not for the counts.", "The d shell of Ra is wide enough to take in part of the neighbours' states, so its weight in the filled states can be too high.", "These states are calculated without spin–orbit coupling, which would split I 5p and Tl 6p.", "The remaining notes are on the crystal's structure and ground state.", "Nearly all the compounds of Ra from which the hull is built are copies of like elements' compounds, so a missing competing phase is likelier than usual.", "The gap in r²SCAN is typically 20 to 30% too narrow, by our tests."], "caution": "Some of these results are doubtful; see the notes after them.", "values": {"filled_shells": {"Tl 6s": {"electrons_per_atom": 0.8, "centre_eV": -5.34, "lower_mark_eV": -7.5, "upper_mark_eV": -4.4}, "Tl 6p": {"electrons_per_atom": 0.7, "centre_eV": -3.19, "lower_mark_eV": -7.3, "upper_mark_eV": -1.4}, "I 5p": {"electrons_per_atom": 1.5, "centre_eV": -5.58, "lower_mark_eV": -7.0, "upper_mark_eV": -5.0}, "O 2p": {"electrons_per_atom": 5.0, "centre_eV": -2.14, "lower_mark_eV": -6.1, "upper_mark_eV": -0.3}}, "shares_within_0.3_eV_of_the_valence_band_top_percent": {"O 2p": 94, "Ra 6d": 1, "the rest": 5}, "shares_within_0.3_eV_of_the_conduction_band_bottom_percent": {"O 2p": 34, "Tl 6s": 21, "the rest": 45}, "shares_of_the_highest_filled_state_percent": {"O 2p": 95, "the rest": 5}, "shares_of_the_lowest_empty_state_percent": {"O 2p": 30, "Tl 6s": 20, "the rest": 49}}, "structure": {"cell": {"a": 5.593, "c": 5.794}, "sites": [["Tl", "1a", 0, 0, 0], ["Ra", "1d", "1/3", "2/3", 0.5], ["I", "1e", "2/3", "1/3", 0], ["O", "6l", 0.3819, 0.0691, 0.8091]], "relaxed_in": "r²SCAN", "starting_structure": "a guess, made by putting other elements into another crystal's structure, with its cell estimated from like compounds, by learned potentials and a fit to DFT's volumes"}, "ground_state": {"method": "r²SCAN", "program": "our DFT code", "energy_above_hull_meV_per_atom": 0, "magnetic_order": "none"}, "notes_on_the_results": {"notes": ["The rest of the states lies in shells that aren't named, such as most elements' outer s, or in no orbital, as between the atoms. At the conduction-band bottom it is so large that the named shells are a poor description. Most metals' empty p shells aren't projected on, so their neighbours' counts and shares take in part of that weight."]}, "run_times": {"this_property": ["Our DFT code, r²SCAN single point with density of states, 2 runs (9 atoms, 5×5×5 k-mesh, 1,440-point k-mesh for the density of states): 12 to 14 s each on 16 vCPUs.", "Of these, the runs added for the analysis of the shells (methods run: r²SCAN) used 3.2 vCPU-minutes.", "Of these, the runs added for the analysis of the band edges (methods run: r²SCAN) used 3.7 vCPU-minutes.", "A calculation may also rest on runs that weren't added for it."]}}